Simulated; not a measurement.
{"material": "P2₁/m TiS₃(001) on R32 Ga₇Te₁₀(01-12)", "family": "junctions of semiconductors and insulators", "design": {"substrate": "Ga7Te10", "film": "TiS3", "fit": 1}, "method": "One abrupt interface between two stoichiometric slabs in vacuum, at 0 K, with the film strained to the substrate. Indices are on the axes of each space group's standard setting. Each crystal was relaxed beforehand in r²SCAN+rVV10 in VASP. The learned potential PET-MAD ranked its faces and endings, and with D3 chose the arrangement, and but for magnetic metals and some other magnets set the film's thinning and inner displacements and each slab's far face, which DFT holds as they are. r²SCAN+rVV10 in our DFT code (PAW, 480 eV, dipole correction) relaxed up to 6 Å on each side of the interface, and the same atoms of each slab alone, for up to three pairs of endings. The values are those of the pair with the highest work of separation less the cost of its two cuts, which is the potential's less what the bare slabs gain in DFT. Band edges are those of the unstrained bulk crystals in HSE06, plus any spin–orbit shift from r²SCAN in VASP, lined up by the atoms' potentials in each slab's middle, and followed to the interface along any field there.", "check_against_measurements": {"summary": "The valence offsets were compared with published measurements on 103 pairs, whatever face was measured, and the conduction offsets on 40, many of them derived from measured gaps. They were 0.91 and 0.93 eV off (root mean square). Half of the valence offsets were within 0.38 eV, but 19 missed by over 1 eV, and the worst by 3.9 eV. Sorted afterwards, those with a face that is said to be made neutral by a partly filled plane, or with a warning of a field, did no better than predicting no change, and those with a gap of over 6 eV were about 1.2 eV off. The work and the dipole are unchecked. About a fifth of the library was added after this comparison: most of its magnets, ordered alloys and semimetals, every crystal of over 24 atoms, and those with Pr, Nd or a noble gas.", "properties": {"valence offset": {"bar": "missed, with a mean error in a change of 0.92 eV, against a bar of 0.35 and 1.76 for predicting no change", "least_change_taken_as_resolved": "0.95 eV"}, "conduction offset": {"bar": "missed, with a mean error in a change of 0.70 eV, against a bar of 0.35 and 1.42 for predicting no change", "least_change_taken_as_resolved": "0.95 eV"}}}, "warnings": ["Only those faces of Ga₇Te₁₀ that have small cells were tried, so it may have one of lower energy.", "Nothing tests how far the two crystals would react in time, or whether this interface could be grown. Other faces, endings or oxygen contents can give very different values."], "caution": "Some of these results are doubtful; see the notes after them.", "substrate": {"formula": "Ga7Te10", "space_group": "R32", "lattice_lengths_A": [14.383, 14.383, 17.891], "face": "(01-12)", "cells_in_the_ending": 1, "outer_planes_before_relaxing": "Te, Ga₂Te at 0.7 Å, GaTe at 1.1 Å, Te₂ at 1.6 Å (the cut goes through a plane of Te₂, and leaves it partly filled, with Te)", "on_the_relaxed_bare_face": "each element's outermost atom lies at a depth of 0.0 Å for Te and 1.4 Å for Ga", "hse06_gap_eV": 1.49, "r2scan_rvv10_gap_without_spin_orbit_coupling_eV": 1.15, "spin_orbit_coupling_included": true, "bare_ionisation_energy_eV": 5.57, "bare_electron_affinity_eV": 4.08}, "film": {"formula": "TiS3", "space_group": "P2_1/m", "lattice_lengths_A": [4.988, 3.403, 8.81], "face": "(001)", "cells_in_the_ending": 1, "outer_planes_before_relaxing": "S₂, Ti at 1.5 Å, S at 2.4 Å", "on_the_relaxed_bare_face": "each element's outermost atom lies at a depth of 0.0 Å for S and 1.5 Å for Ti", "note": "The lattice lengths are the unstrained crystal's, and the bare levels the strained film's.", "hse06_gap_eV": 1.09, "r2scan_rvv10_gap_without_spin_orbit_coupling_eV": 0.49, "spin_orbit_coupling_included": false, "bare_ionisation_energy_eV": 5.8, "bare_electron_affinity_eV": 4.71}, "fit": "9 cells of TiS₃(001) on 1 of Ga₇Te₁₀(01-12), with [2-10] along [01-1-1], in 147.0 Å² and 352 atoms; the film is strained by −0.3% and −3.4% in the plane and +1.1% along its normal", "values": {"valence_offset_eV": 0.51, "conduction_offset_eV": 0.11, "work_of_separation_J_per_m2": 0.33, "shortest_distance_across_A": 2.4, "interface_dipole_eV": 0.74, "alignment": "between types I and II, as the two conduction edges are nearly level"}, "standard_errors": {"valence_offset_eV": 0.12, "conduction_offset_eV": 0.12, "interface_dipole_eV": 0.12}, "definitions": {"valence_offset_eV": "The film's valence edge less the substrate's.", "conduction_offset_eV": "The film's conduction edge less the substrate's.", "work_of_separation_J_per_m2": "The energy to part the interface into two relaxed slabs, with the film still strained.", "shortest_distance_across_A": "The shortest distance between an atom of the substrate and one of the film.", "interface_dipole_eV": "How far joining raises the film's levels against the substrate's, from where a common vacuum level puts them.", "standard_errors": "Rough allowances for tied endings, a field in a slab, charge in r²SCAN's bands or a semimetal's gap on the k-mesh. They aren't statistical, and leave out the method's own error."}, "search": ["the learned potential PET-MAD, with D3's dispersion, relaxed 32 placings, and has a work of separation of 0.36 J/m² for this one", "Ga₇Te₁₀ ends, before relaxing and in one cell of its face, in Te, Ga₂Te at 0.7 Å, GaTe at 1.1 Å, Te₂ at 1.6 Å (the cut goes through a plane of Te₂, and leaves it partly filled, with Te)", "TiS₃ ends, before relaxing and in one cell of its face, in S₂, Ti at 1.5 Å, S at 2.4 Å"], "other_endings": [], "bonding": "shortest distance across 2.40 Å (S–Ga, the film's atom first); contacts within 1.17 times their covalent radii and 0.7 Å of both atoms' shortest: S–Ga 2.0 per nm² at 2.40–2.44 Å", "structure": {"cell_A": [[10.224, 0.0, 0.0], [0.0, 14.383, 0.0], [0.0, 0.0, 67.2]], "symbols": "Te Ga Ga Te Ga Te Te Te Te Ga Te Te Te Ga Te Ga Ga Ga Ga Te Ga Te Te Te Ga Te Te Te Te Ga Te Ga Ga Te Te Ga Ga Te Ga Te Te Te Te Ga Te Te Te Ga Te Ga Ga Ga Ga Te Ga Te Te Te Ga Te Te Te Te Ga Te Ga Ga Te Te Ga Ga Te Ga Te Te Te Te Ga Te Te Te Ga Te Ga Ga Ga Ga Te Ga Te Te Te Ga Te Te Te Te Ga Te Ga Ga Te Te Ga Ga Te Ga Te Te Te Te Ga Te Te Te Ga Te Ga Ga Ga Ga Te Ga Te Te Te Ga Te Te Te Te Ga Te Ga Ga Te S S Ti S S Ti S S S S Ti S S Ti S S S S Ti S S Ti S S S S Ti S S Ti S S S S Ti S S Ti S S S S Ti S S Ti S S S S Ti S S Ti S S S S Ti S S Ti S S S S Ti S S Ti S S S S Ti S S Ti S S S S Ti S S Ti S S S S Ti S S Ti S S S S Ti S S Ti S S S S Ti S S Ti S S S S Ti S S Ti S S S S Ti S S Ti S S S S Ti S S Ti S S S S Ti S S Ti S S S S Ti S S Ti S S S S Ti S S Ti S S S S Ti S S Ti S S S S Ti S S Ti S S S S Ti S S Ti S S S S Ti S S Ti S S S S Ti S S Ti S S S S Ti S S Ti S S S S Ti S S Ti S S", "substrate_atoms": 136, "positions_from_the_learned_potential_A": [[0.3, 5.99, 6.54], [9.06, 10.29, 7.65], [4.65, 3.67, 7.43], [7.86, 12.61, 7.37], [9.47, 0.11, 8.22], [7.32, 8.45, 7.76], [8.71, 2.45, 7.78], [4.73, 0.68, 8.14], [1.29, 10.12, 8.04], [1.19, 7.51, 8.29], [3.77, 7.21, 8.88], [2.02, 3.57, 9.01], [4.52, 11.44, 9.51], [6.68, 1.88, 9.36], [1.13, 13.74, 9.82], [6.94, 12.2, 9.91], [2.99, 1.35, 10.0], [8.12, 8.37, 10.22], [3.73, 4.99, 10.35], [10.02, 6.6, 10.48], [4.26, 9.13, 10.64], [6.25, 4.32, 10.18], [8.83, 10.8, 11.16], [7.22, 0.08, 11.29], [9.83, 0.29, 11.83], [9.84, 2.92, 11.88], [6.19, 7.91, 11.99], [2.18, 9.57, 12.27], [3.7, 1.23, 12.5], [1.04, 7.19, 12.74], [3.05, 5.44, 12.9], [7.16, 10.14, 13.12], [1.98, 3.02, 13.13], [0.32, 13.11, 13.74], [5.43, 11.93, 13.74], [8.88, 3.02, 14.36], [3.7, 10.14, 14.37], [7.81, 5.44, 14.59], [9.82, 7.19, 14.75], [7.16, 1.23, 14.99], [8.68, 9.57, 15.22], [4.67, 7.91, 15.49], [1.01, 2.89, 15.61], [1.06, 0.24, 15.7], [3.67, 0.0, 16.19], [2.02, 10.77, 16.34], [4.48, 4.23, 16.73], [6.59, 9.16, 16.83], [0.92, 6.57, 16.99], [6.93, 4.98, 17.07], [2.8, 8.41, 17.33], [7.96, 1.22, 17.42], [3.83, 12.18, 17.68], [9.83, 13.76, 17.76], [4.17, 1.97, 17.93], [6.27, 11.42, 18.02], [8.73, 3.58, 18.41], [7.08, 7.19, 18.56], [9.69, 7.43, 19.06], [9.75, 10.08, 19.14], [6.09, 0.72, 19.26], [2.08, 2.37, 19.54], [3.6, 8.42, 19.77], [0.93, 0.0, 20.01], [2.95, 12.63, 20.16], [7.05, 2.95, 20.39], [1.88, 10.21, 20.4], [0.21, 5.92, 21.01], [5.32, 4.74, 21.01], [8.77, 10.21, 21.62], [3.6, 2.95, 21.63], [7.7, 12.63, 21.86], [9.72, 0.0, 22.01], [7.05, 8.42, 22.25], [8.57, 2.37, 22.48], [4.56, 0.72, 22.76], [0.9, 10.08, 22.88], [0.96, 7.43, 22.96], [3.57, 7.19, 23.46], [1.92, 3.58, 23.61], [4.37, 11.42, 24.0], [6.48, 1.97, 24.09], [0.82, 13.76, 24.26], [6.82, 12.18, 24.34], [2.69, 1.22, 24.6], [7.85, 8.41, 24.69], [3.72, 4.98, 24.95], [9.72, 6.57, 25.03], [4.06, 9.16, 25.19], [6.17, 4.23, 25.29], [8.62, 10.77, 25.68], [6.98, 0.0, 25.83], [9.59, 0.24, 26.32], [9.64, 2.89, 26.41], [5.98, 7.91, 26.53], [1.97, 9.57, 26.8], [3.49, 1.23, 27.03], [0.83, 7.19, 27.27], [2.84, 5.44, 27.43], [6.94, 10.14, 27.65], [1.77, 3.02, 27.66], [0.11, 13.11, 28.28], [5.22, 11.93, 28.28], [8.66, 3.02, 28.89], [3.49, 10.14, 28.9], [7.59, 5.44, 29.12], [9.61, 7.19, 29.28], [6.95, 1.23, 29.52], [8.47, 9.57, 29.75], [4.48, 7.9, 30.01], [0.78, 2.89, 30.16], [0.77, 0.23, 30.26], [3.43, 0.01, 30.56], [1.77, 10.77, 30.81], [4.45, 4.19, 31.71], [6.35, 9.2, 31.34], [0.74, 6.57, 31.55], [6.98, 5.03, 31.68], [2.6, 8.46, 31.8], [7.72, 1.23, 31.99], [3.66, 12.17, 31.99], [9.55, 13.71, 32.36], [3.81, 1.69, 32.53], [6.07, 11.46, 32.53], [8.53, 3.52, 33.2], [6.93, 7.27, 33.15], [9.36, 8.07, 32.92], [9.41, 10.28, 34.07], [5.85, 0.58, 33.78], [1.87, 2.4, 34.04], [3.23, 8.38, 34.27], [0.96, 0.06, 34.37], [2.89, 12.64, 34.46], [6.36, 3.0, 34.74], [1.66, 10.34, 34.8], [4.55, 4.89, 34.47], [0.32, 13.06, 60.65], [7.89, 13.95, 60.66], [7.52, 1.52, 59.16], [9.79, 0.72, 58.22], [6.95, 14.3, 57.39], [9.22, 13.5, 56.45], [8.84, 1.08, 54.95], [0.51, 0.36, 54.93], [7.04, 14.31, 51.85], [8.94, 13.57, 51.84], [8.56, 1.15, 50.34], [0.6, 0.35, 49.4], [7.99, 13.94, 48.55], [0.03, 13.14, 47.61], [9.87, 0.72, 46.12], [7.22, 1.59, 46.1], [8.08, 13.94, 43.02], [9.97, 13.21, 43.01], [9.59, 0.79, 41.51], [7.31, 1.6, 40.54], [9.02, 13.58, 39.71], [6.72, 14.29, 38.86], [0.65, 0.2, 36.93], [8.17, 1.21, 37.3], [1.45, 1.88, 60.65], [9.03, 2.76, 60.66], [8.65, 4.71, 59.16], [0.7, 3.91, 58.22], [8.09, 3.11, 57.39], [0.13, 2.32, 56.45], [9.97, 4.28, 54.95], [1.64, 3.56, 54.93], [8.18, 3.12, 51.85], [10.07, 2.39, 51.84], [9.69, 4.35, 50.34], [1.74, 3.55, 49.4], [9.12, 2.75, 48.55], [1.17, 1.95, 47.61], [0.78, 3.91, 46.12], [8.36, 4.79, 46.1], [9.22, 2.75, 43.02], [0.88, 2.02, 43.01], [0.5, 3.98, 41.51], [8.47, 4.79, 40.57], [10.14, 2.38, 39.7], [7.88, 3.26, 38.78], [1.81, 3.6, 37.35], [9.36, 4.39, 37.2], [6.0, 0.28, 60.65], [3.35, 1.16, 60.66], [2.97, 3.12, 59.16], [5.25, 2.31, 58.22], [2.41, 1.52, 57.39], [4.68, 0.72, 56.45], [4.29, 2.68, 54.95], [6.19, 1.96, 54.93], [2.5, 1.52, 51.85], [4.39, 0.79, 51.84], [4.01, 2.75, 50.34], [6.28, 1.95, 49.4], [3.44, 1.15, 48.55], [5.71, 0.35, 47.61], [5.33, 2.31, 46.12], [2.68, 3.19, 46.1], [3.54, 1.16, 43.02], [5.43, 0.42, 43.01], [5.05, 2.39, 41.51], [2.79, 3.19, 40.61], [4.48, 0.8, 39.71], [2.17, 1.67, 38.85], [6.43, 2.26, 37.03], [3.69, 2.82, 37.35], [2.59, 5.07, 60.65], [10.17, 5.96, 60.66], [9.79, 7.91, 59.16], [1.84, 7.11, 58.22], [9.22, 6.31, 57.39], [1.27, 5.51, 56.45], [0.88, 7.47, 54.95], [2.78, 6.75, 54.93], [9.32, 6.31, 51.85], [0.98, 5.58, 51.84], [0.6, 7.54, 50.34], [2.87, 6.74, 49.4], [0.03, 5.95, 48.55], [2.31, 5.15, 47.61], [1.92, 7.11, 46.12], [9.49, 7.99, 46.1], [0.13, 5.95, 43.02], [2.02, 5.22, 43.01], [1.64, 7.18, 41.51], [9.59, 7.97, 40.59], [1.07, 5.58, 39.74], [9.05, 6.4, 38.8], [2.94, 6.76, 37.39], [0.28, 7.6, 37.2], [7.13, 3.47, 60.65], [4.49, 4.36, 60.66], [4.11, 6.31, 59.16], [6.38, 5.51, 58.22], [3.54, 4.71, 57.39], [5.81, 3.91, 56.45], [5.43, 5.87, 54.95], [7.32, 5.15, 54.93], [3.64, 4.72, 51.85], [5.53, 3.98, 51.84], [5.15, 5.95, 50.34], [7.42, 5.15, 49.4], [4.58, 4.35, 48.55], [6.85, 3.55, 47.61], [6.46, 5.51, 46.12], [3.81, 6.39, 46.1], [4.67, 4.35, 43.02], [6.56, 3.62, 43.01], [6.18, 5.58, 41.51], [3.93, 6.39, 40.59], [5.62, 3.99, 39.73], [3.35, 4.79, 38.84], [7.52, 5.27, 37.3], [4.82, 5.99, 37.25], [3.72, 8.27, 60.65], [1.08, 9.15, 60.66], [0.7, 11.11, 59.16], [2.97, 10.31, 58.22], [0.14, 9.51, 57.39], [2.41, 8.71, 56.45], [2.02, 10.67, 54.95], [3.92, 9.95, 54.93], [0.23, 9.51, 51.85], [2.12, 8.78, 51.84], [1.74, 10.74, 50.34], [4.01, 9.94, 49.4], [1.17, 9.14, 48.55], [3.44, 8.34, 47.61], [3.06, 10.3, 46.12], [0.41, 11.18, 46.1], [1.26, 9.15, 43.02], [3.16, 8.41, 43.01], [2.78, 10.38, 41.51], [0.52, 11.17, 40.57], [2.21, 8.77, 39.73], [10.16, 9.52, 38.82], [4.08, 9.97, 37.35], [1.44, 10.77, 37.22], [8.27, 6.67, 60.65], [5.62, 7.55, 60.66], [5.25, 9.51, 59.16], [7.52, 8.71, 58.22], [4.68, 7.91, 57.39], [6.95, 7.11, 56.45], [6.56, 9.07, 54.95], [8.46, 8.35, 54.93], [4.77, 7.91, 51.85], [6.66, 7.18, 51.84], [6.28, 9.14, 50.34], [8.55, 8.34, 49.4], [5.71, 7.55, 48.55], [7.99, 6.75, 47.61], [7.6, 8.71, 46.12], [4.95, 9.58, 46.1], [5.81, 7.55, 43.02], [7.7, 6.82, 43.01], [7.32, 8.78, 41.51], [5.06, 9.59, 40.57], [6.75, 7.18, 39.73], [4.5, 8.0, 38.81], [8.62, 8.36, 37.36], [5.97, 9.22, 37.21], [4.86, 11.46, 60.65], [2.21, 12.35, 60.66], [1.84, 14.3, 59.16], [4.11, 13.5, 58.22], [1.27, 12.7, 57.39], [3.54, 11.9, 56.45], [3.16, 13.86, 54.95], [5.05, 13.14, 54.93], [1.37, 12.71, 51.85], [3.26, 11.98, 51.84], [2.88, 13.94, 50.34], [5.15, 13.14, 49.4], [2.31, 12.34, 48.55], [4.58, 11.54, 47.61], [4.19, 13.5, 46.12], [1.54, 14.38, 46.1], [2.4, 12.34, 43.02], [4.29, 11.61, 43.01], [3.91, 13.57, 41.51], [1.61, 14.38, 40.57], [3.33, 11.98, 39.72], [1.05, 12.78, 38.82], [5.25, 13.2, 37.27], [2.58, 14.11, 37.45], [9.4, 9.87, 60.65], [6.76, 10.75, 60.66], [6.38, 12.7, 59.16], [8.65, 11.9, 58.22], [5.82, 11.11, 57.39], [8.09, 10.31, 56.45], [7.7, 12.27, 54.95], [9.59, 11.55, 54.93], [5.91, 11.11, 51.85], [7.8, 10.38, 51.84], [7.42, 12.34, 50.34], [9.69, 11.54, 49.4], [6.85, 10.74, 48.55], [9.12, 9.94, 47.61], [8.74, 11.9, 46.12], [6.09, 12.78, 46.1], [6.94, 10.75, 43.02], [8.84, 10.01, 43.01], [8.46, 11.97, 41.51], [6.19, 12.74, 40.59], [7.89, 10.37, 39.73], [5.62, 11.17, 38.77], [9.74, 11.48, 37.38], [7.13, 12.4, 37.27]], "relaxed_positions_A": [[0.3, 5.99, 6.54], [9.06, 10.29, 7.65], [4.65, 3.67, 7.43], [7.86, 12.61, 7.37], [9.47, 0.11, 8.22], [7.32, 8.45, 7.76], [8.71, 2.45, 7.78], [4.73, 0.68, 8.14], [1.29, 10.12, 8.04], [1.19, 7.51, 8.29], [3.77, 7.21, 8.88], [2.02, 3.57, 9.01], [4.52, 11.44, 9.51], [6.68, 1.88, 9.36], [1.13, 13.74, 9.82], [6.94, 12.2, 9.91], [2.99, 1.35, 10.0], [8.12, 8.37, 10.22], [3.73, 4.99, 10.35], [10.02, 6.6, 10.48], [4.26, 9.13, 10.64], [6.25, 4.32, 10.18], [8.83, 10.8, 11.16], [7.22, 0.08, 11.29], [9.83, 0.29, 11.83], [9.84, 2.92, 11.88], [6.19, 7.91, 11.99], [2.18, 9.57, 12.27], [3.7, 1.23, 12.5], [1.04, 7.19, 12.74], [3.05, 5.44, 12.9], [7.16, 10.14, 13.12], [1.98, 3.02, 13.13], [0.32, 13.11, 13.74], [5.43, 11.93, 13.74], [8.88, 3.02, 14.36], [3.7, 10.14, 14.37], [7.81, 5.44, 14.59], [9.82, 7.19, 14.75], [7.16, 1.23, 14.99], [8.68, 9.57, 15.22], [4.67, 7.91, 15.49], [1.01, 2.89, 15.61], [1.06, 0.24, 15.7], [3.67, 0.0, 16.19], [2.02, 10.77, 16.34], [4.48, 4.23, 16.73], [6.59, 9.16, 16.83], [0.92, 6.57, 16.99], [6.93, 4.98, 17.07], [2.8, 8.41, 17.33], [7.96, 1.22, 17.42], [3.83, 12.18, 17.68], [9.83, 13.76, 17.76], [4.17, 1.97, 17.93], [6.27, 11.42, 18.02], [8.73, 3.58, 18.41], [7.08, 7.19, 18.56], [9.69, 7.43, 19.06], [9.75, 10.08, 19.14], [6.09, 0.72, 19.26], [2.08, 2.37, 19.54], [3.6, 8.42, 19.77], [0.93, 0.0, 20.01], [2.95, 12.63, 20.16], [7.05, 2.95, 20.39], [1.88, 10.21, 20.4], [0.21, 5.92, 21.01], [5.32, 4.74, 21.01], [8.77, 10.21, 21.62], [3.6, 2.95, 21.63], [7.7, 12.63, 21.86], [9.72, 0.0, 22.01], [7.05, 8.42, 22.25], [8.57, 2.37, 22.48], [4.56, 0.72, 22.76], [0.9, 10.08, 22.88], [0.96, 7.43, 22.96], [3.57, 7.19, 23.46], [1.92, 3.58, 23.61], [4.37, 11.42, 24.0], [6.48, 1.97, 24.09], [0.82, 13.76, 24.26], [6.82, 12.18, 24.34], [2.69, 1.22, 24.6], [7.85, 8.41, 24.69], [3.72, 4.98, 24.95], [9.72, 6.57, 25.03], [4.06, 9.16, 25.19], [6.17, 4.23, 25.29], [8.62, 10.77, 25.68], [6.98, 0.0, 25.83], [9.59, 0.24, 26.32], [9.64, 2.89, 26.41], [5.98, 7.91, 26.53], [1.97, 9.57, 26.8], [3.49, 1.23, 27.03], [0.83, 7.19, 27.27], [2.84, 5.44, 27.43], [6.94, 10.14, 27.65], [1.77, 3.02, 27.66], [0.11, 13.11, 28.28], [5.22, 11.93, 28.28], [8.66, 3.02, 28.89], [3.49, 10.14, 28.9], [7.59, 5.44, 29.12], [9.61, 7.19, 29.28], [6.95, 1.23, 29.52], [8.47, 9.57, 29.75], [4.46, 7.89, 30.0], [0.78, 2.89, 30.16], [0.77, 0.24, 30.27], [3.42, -0.0, 30.54], [1.76, 10.76, 30.81], [4.43, 4.21, 31.68], [6.34, 9.17, 31.32], [0.73, 6.6, 31.57], [6.97, 5.03, 31.67], [2.62, 8.48, 31.83], [7.73, 1.24, 32.0], [3.63, 12.18, 32.0], [9.56, 13.72, 32.36], [3.82, 1.7, 32.5], [6.04, 11.42, 32.51], [8.5, 3.52, 33.23], [6.91, 7.26, 33.16], [9.33, 8.09, 32.9], [9.41, 10.27, 34.11], [5.85, 0.62, 33.79], [1.9, 2.39, 34.04], [3.26, 8.39, 34.28], [0.99, 0.03, 34.37], [2.92, 12.63, 34.47], [6.33, 3.03, 34.82], [1.67, 10.33, 34.82], [4.53, 4.89, 34.45], [0.32, 13.08, 60.66], [7.9, 13.96, 60.67], [7.52, 1.53, 59.17], [9.79, 0.73, 58.22], [6.96, 14.32, 57.39], [9.23, 13.52, 56.45], [8.84, 1.09, 54.96], [0.51, 0.37, 54.94], [7.05, 14.32, 51.86], [8.94, 13.59, 51.84], [8.56, 1.17, 50.35], [0.61, 0.37, 49.4], [7.99, 13.95, 48.56], [0.04, 13.15, 47.62], [9.88, 0.73, 46.12], [7.23, 1.61, 46.1], [8.09, 13.96, 43.02], [9.98, 13.22, 43.01], [9.6, 0.8, 41.51], [7.31, 1.6, 40.54], [9.03, 13.6, 39.7], [6.72, 14.33, 38.82], [0.57, 0.19, 36.77], [8.21, 1.25, 37.26], [1.46, 1.89, 60.66], [9.03, 2.78, 60.67], [8.66, 4.73, 59.17], [0.71, 3.93, 58.22], [8.09, 3.13, 57.39], [0.14, 2.33, 56.45], [9.98, 4.29, 54.96], [1.65, 3.57, 54.94], [8.19, 3.13, 51.86], [10.08, 2.4, 51.84], [9.7, 4.36, 50.35], [1.74, 3.56, 49.4], [9.13, 2.77, 48.56], [1.17, 1.97, 47.62], [0.79, 3.93, 46.12], [8.36, 4.8, 46.1], [9.22, 2.77, 43.02], [0.89, 2.04, 43.01], [0.51, 4.0, 41.51], [8.46, 4.8, 40.58], [10.15, 2.39, 39.69], [7.9, 3.26, 38.78], [1.81, 3.59, 37.34], [9.37, 4.42, 37.19], [6.0, 0.29, 60.66], [3.35, 1.18, 60.67], [2.98, 3.13, 59.17], [5.25, 2.33, 58.22], [2.41, 1.53, 57.39], [4.68, 0.73, 56.45], [4.3, 2.69, 54.96], [6.19, 1.97, 54.94], [2.51, 1.54, 51.86], [4.4, 0.8, 51.84], [4.02, 2.76, 50.35], [6.29, 1.96, 49.4], [3.45, 1.17, 48.56], [5.72, 0.37, 47.62], [5.33, 2.33, 46.12], [2.68, 3.21, 46.1], [3.54, 1.17, 43.02], [5.43, 0.44, 43.01], [5.05, 2.4, 41.51], [2.8, 3.22, 40.64], [4.48, 0.81, 39.71], [2.19, 1.72, 38.9], [6.41, 2.21, 37.07], [3.7, 2.84, 37.35], [2.59, 5.09, 60.66], [10.17, 5.97, 60.67], [9.79, 7.93, 59.17], [1.84, 7.12, 58.22], [9.23, 6.33, 57.39], [1.27, 5.53, 56.45], [0.89, 7.49, 54.96], [2.78, 6.77, 54.94], [9.32, 6.33, 51.86], [0.99, 5.6, 51.84], [0.61, 7.56, 50.35], [2.88, 6.76, 49.4], [0.04, 5.96, 48.56], [2.31, 5.16, 47.62], [1.92, 7.12, 46.12], [9.5, 8.0, 46.1], [0.13, 5.97, 43.02], [2.03, 5.23, 43.01], [1.64, 7.19, 41.51], [9.59, 7.98, 40.6], [1.07, 5.59, 39.73], [9.04, 6.39, 38.79], [2.94, 6.77, 37.38], [0.28, 7.62, 37.19], [7.14, 3.49, 60.66], [4.49, 4.37, 60.67], [4.12, 6.33, 59.17], [6.39, 5.53, 58.22], [3.55, 4.73, 57.39], [5.82, 3.93, 56.45], [5.43, 5.89, 54.96], [7.33, 5.17, 54.94], [3.64, 4.73, 51.86], [5.53, 4.0, 51.84], [5.15, 5.96, 50.35], [7.42, 5.16, 49.4], [4.58, 4.36, 48.56], [6.85, 3.56, 47.62], [6.47, 5.52, 46.12], [3.82, 6.4, 46.1], [4.68, 4.37, 43.02], [6.57, 3.63, 43.01], [6.19, 5.6, 41.51], [3.93, 6.4, 40.6], [5.62, 4.0, 39.72], [3.35, 4.81, 38.84], [7.51, 5.25, 37.29], [4.82, 5.99, 37.23], [3.73, 8.28, 60.66], [1.08, 9.17, 60.67], [0.71, 11.12, 59.17], [2.98, 10.32, 58.22], [0.14, 9.52, 57.39], [2.41, 8.72, 56.45], [2.03, 10.68, 54.96], [3.92, 9.96, 54.94], [0.23, 9.53, 51.86], [2.13, 8.79, 51.84], [1.74, 10.76, 50.35], [4.01, 9.96, 49.4], [1.18, 9.16, 48.56], [3.45, 8.36, 47.62], [3.06, 10.32, 46.12], [0.41, 11.2, 46.1], [1.27, 9.16, 43.02], [3.16, 8.43, 43.01], [2.78, 10.39, 41.51], [0.52, 11.18, 40.57], [2.21, 8.78, 39.73], [10.15, 9.52, 38.82], [4.06, 9.98, 37.36], [1.43, 10.77, 37.19], [8.27, 6.68, 60.66], [5.63, 7.57, 60.67], [5.25, 9.52, 59.17], [7.52, 8.72, 58.22], [4.69, 7.92, 57.39], [6.95, 7.12, 56.45], [6.57, 9.08, 54.96], [8.46, 8.36, 54.94], [4.78, 7.93, 51.86], [6.67, 7.2, 51.84], [6.29, 9.16, 50.35], [8.56, 8.36, 49.4], [5.72, 7.56, 48.56], [7.99, 6.76, 47.62], [7.6, 8.72, 46.12], [4.96, 9.6, 46.1], [5.81, 7.56, 43.02], [7.7, 6.83, 43.01], [7.32, 8.79, 41.51], [5.06, 9.61, 40.58], [6.76, 7.2, 39.72], [4.5, 8.01, 38.82], [8.6, 8.35, 37.35], [5.94, 9.23, 37.18], [4.87, 11.48, 60.66], [2.22, 12.36, 60.67], [1.84, 14.32, 59.17], [4.11, 13.52, 58.22], [1.28, 12.72, 57.39], [3.55, 11.92, 56.45], [3.16, 13.88, 54.96], [5.06, 13.16, 54.94], [1.37, 12.72, 51.86], [3.26, 11.99, 51.84], [2.88, 13.95, 50.35], [5.15, 13.15, 49.4], [2.31, 12.35, 48.56], [4.58, 11.55, 47.62], [4.2, 13.52, 46.12], [1.55, 14.39, 46.1], [2.41, 12.36, 43.02], [4.3, 11.63, 43.01], [3.92, 13.59, 41.51], [1.61, 14.39, 40.58], [3.34, 12.0, 39.71], [1.04, 12.77, 38.82], [5.22, 13.2, 37.28], [2.49, 14.15, 37.41], [9.41, 9.88, 60.66], [6.76, 10.77, 60.67], [6.39, 12.72, 59.17], [8.66, 11.92, 58.22], [5.82, 11.12, 57.39], [8.09, 10.32, 56.45], [7.7, 12.28, 54.96], [9.6, 11.56, 54.94], [5.91, 11.12, 51.86], [7.81, 10.39, 51.84], [7.42, 12.35, 50.35], [9.69, 11.55, 49.4], [6.85, 10.76, 48.56], [9.13, 9.96, 47.62], [8.74, 11.92, 46.12], [6.09, 12.8, 46.1], [6.95, 10.76, 43.02], [8.84, 10.03, 43.01], [8.46, 11.99, 41.51], [6.19, 12.77, 40.58], [7.89, 10.39, 39.72], [5.62, 11.19, 38.78], [9.74, 11.46, 37.37], [7.11, 12.43, 37.22]], "largest_force_eV_per_A": 0.066}, "notes_on_the_results": {"warnings": ["The slab of Ga₇Te₁₀ carries a field, by which its levels are put 0.79 eV lower at the interface than in its middle. The values are less sure for that.", "Alone, the slab of Ga₇Te₁₀ has states deep in its gap, as a face that isn't fully reconstructed does. Its bare levels, the dipole and the work may therefore be far from a real surface's, and so may the line-up where the crystals hardly bond.", "The joined cell has next to no gap in r²SCAN, so the offsets depend on how the states there are filled.", "The joined cell has rearranged, moving an atom of Te in Ga₇Te₁₀ by 1.3 Å, and another search could end elsewhere."]}, "run_times": ["structure search with the learned potential PET-MAD and D3 (352 atoms): 661 s on 16 vCPUs (AMD EPYC).", "r²SCAN+rVV10 potentials and edges of a bulk crystal in our DFT code, 2 runs (8 to 34 atoms): 4 to 32 s each on 16 vCPUs (AMD EPYC, Intel Xeon).", "HSE06 band edges of a bulk crystal in our DFT code (34 atoms): 57 s on 60 vCPUs (AMD EPYC).", "HSE06 band edges of a bulk crystal in our DFT code (8 atoms): 6 s on 16 vCPUs (AMD EPYC).", "r²SCAN+rVV10 relaxation of a slab in our DFT code (352 atoms): 1,519 s on 60 vCPUs (Intel Xeon).", "r²SCAN+rVV10 single point of a slab in our DFT code (352 atoms): 411 s on 60 vCPUs (Intel Xeon).", "r²SCAN+rVV10 relaxation of a slab in our DFT code, 2 runs (136 to 216 atoms): 327 to 657 s each on 16 vCPUs (AMD EPYC, Intel Xeon).", "r²SCAN+rVV10 single point of a slab in our DFT code, 2 runs (136 to 216 atoms): 157 to 206 s each on 16 vCPUs (Intel Xeon)."]}